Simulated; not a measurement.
{"material": "I4/mmm SnF₄(001) on P2₁/c Ag₂SiS₃(001)", "family": "junctions of semiconductors and insulators", "design": {"substrate": "Ag2SiS3", "film": "SnF4", "fit": 1}, "method": "One abrupt interface between two stoichiometric slabs in vacuum, at 0 K, with the film strained to the substrate. Indices are on the axes of each space group's standard setting. Each crystal was relaxed beforehand in r²SCAN+rVV10 in VASP. The learned potential PET-MAD ranked its faces and endings, and with D3 chose the arrangement, and but for magnetic metals and some other magnets set the film's thinning and inner displacements and each slab's far face, which DFT holds as they are. r²SCAN+rVV10 in our DFT code (PAW, 480 eV, dipole correction) relaxed up to 6 Å on each side of the interface, and the same atoms of each slab alone, for up to three pairs of endings. The values are those of the pair with the highest work of separation less the cost of its two cuts, which is the potential's less what the bare slabs gain in DFT. Band edges are those of the unstrained bulk crystals in HSE06, plus any spin–orbit shift from r²SCAN in VASP, lined up by the atoms' potentials in each slab's middle, and followed to the interface along any field there.", "check_against_measurements": {"summary": "The valence offsets were compared with published measurements on 103 pairs, whatever face was measured, and the conduction offsets on 40, many of them derived from measured gaps. They were 0.91 and 0.93 eV off (root mean square). Half of the valence offsets were within 0.38 eV, but 19 missed by over 1 eV, and the worst by 3.9 eV. Sorted afterwards, those with a face that is said to be made neutral by a partly filled plane, or with a warning of a field, did no better than predicting no change, and those with a gap of over 6 eV were about 1.2 eV off. The work and the dipole are unchecked. About a fifth of the library was added after this comparison: most of its magnets, ordered alloys and semimetals, every crystal of over 24 atoms, and those with Pr, Nd or a noble gas.", "properties": {"valence offset": {"bar": "missed, with a mean error in a change of 0.92 eV, against a bar of 0.35 and 1.76 for predicting no change", "least_change_taken_as_resolved": "0.95 eV"}, "conduction offset": {"bar": "missed, with a mean error in a change of 0.70 eV, against a bar of 0.35 and 1.42 for predicting no change", "least_change_taken_as_resolved": "0.95 eV"}}}, "known_limit": "Our DFT code often warns that a k-mesh, which is shifted off Γ, lacks the crystal's symmetry. For 107 bulk crystals with that warning, the HSE06 gaps were within 0.1 eV of VASP's. Its effect on the slabs is untested.", "warnings": ["Nothing tests how far the two crystals would react in time, or whether this interface could be grown. Other faces, endings or oxygen contents can give very different values."], "caution": "Some of these results are doubtful; see the notes after them.", "substrate": {"formula": "Ag2SiS3", "space_group": "P2_1/c", "lattice_lengths_A": [6.587, 6.612, 13.043], "face": "(001)", "cells_in_the_ending": 1, "outer_planes_before_relaxing": "Ag, S₂ at 1.2 Å, Ag at 1.7 Å, Si₂S at 2.8 Å (the cut goes through a plane of Ag₂, and leaves it partly filled, with Ag)", "on_the_relaxed_bare_face": "each element's outermost atom lies at a depth of 0.0 Å for Ag, 0.1 Å for S and 2.0 Å for Si", "hse06_gap_eV": 2.51, "r2scan_rvv10_gap_without_spin_orbit_coupling_eV": 1.82, "spin_orbit_coupling_included": true, "bare_ionisation_energy_eV": 6.13, "bare_electron_affinity_eV": 3.62}, "film": {"formula": "SnF4", "space_group": "I4/mmm", "lattice_lengths_A": [4.065, 4.065, 7.606], "face": "(001)", "cells_in_the_ending": 1, "outer_planes_before_relaxing": "F, SnF₂ at 1.9 Å", "on_the_relaxed_bare_face": "each element's outermost atom lies at a depth of 0.0 Å for F and 1.9 Å for Sn", "note": "The lattice lengths are the unstrained crystal's, and the bare levels the strained film's.", "hse06_gap_eV": 5.54, "r2scan_rvv10_gap_without_spin_orbit_coupling_eV": 4.07, "spin_orbit_coupling_included": true, "bare_ionisation_energy_eV": 12.26, "bare_electron_affinity_eV": 6.72}, "fit": "5 cells of SnF₄(001) on 2 of Ag₂SiS₃(001), with [120] along [110], in 87.1 Å² and 221 atoms; the film is strained by +2.9% and +2.5% in the plane and −0.4% along its normal", "values": {"valence_offset_eV": -4.77, "conduction_offset_eV": -1.73, "work_of_separation_J_per_m2": 0.18, "shortest_distance_across_A": 2.67, "interface_dipole_eV": 1.37, "alignment": "staggered (type II), with the lower conduction edge in SnF₄ and the higher valence edge in Ag₂SiS₃"}, "standard_errors": {"valence_offset_eV": 0.2, "conduction_offset_eV": 0.2, "interface_dipole_eV": 0.2, "shortest_distance_across_A": 0.06}, "definitions": {"valence_offset_eV": "The film's valence edge less the substrate's.", "conduction_offset_eV": "The film's conduction edge less the substrate's.", "work_of_separation_J_per_m2": "The energy to part the interface into two relaxed slabs, with the film still strained.", "shortest_distance_across_A": "The shortest distance between an atom of the substrate and one of the film.", "interface_dipole_eV": "How far joining raises the film's levels against the substrate's, from where a common vacuum level puts them.", "standard_errors": "Rough allowances for tied endings, a field in a slab, charge in r²SCAN's bands or a semimetal's gap on the k-mesh. They aren't statistical, and leave out the method's own error."}, "search": ["the learned potential PET-MAD, with D3's dispersion, relaxed 32 placings of 2 pairs of endings, and has a work of separation of 0.31 J/m² for this one", "Ag₂SiS₃ ends, before relaxing and in one cell of its face, in Ag, S₂ at 1.2 Å, Ag at 1.7 Å, Si₂S at 2.8 Å (the cut goes through a plane of Ag₂, and leaves it partly filled, with Ag)", "SnF₄ ends, before relaxing and in one cell of its face, in F, SnF₂ at 1.9 Å"], "other_endings": ["in the same DFT with Ag₂SiS₃ ending in Ag, S₂ at 1.1 Å, Ag at 1.6 Å, Si₂S at 2.8 Å (the cut goes through a plane of Ag₂, and leaves it partly filled, with Ag), which ranks 0.00 J/m² behind: valence offset −4.77 eV, conduction offset −1.73 eV, dipole +1.36 eV and work of separation 0.18 J/m², with a bare ionisation energy of 6.14 eV for Ag₂SiS₃ and F–Ag nearest across (its joined cell's furthest atom, of Ag, moved 0.75 Å; less sure, for charge in r²SCAN's own bands)", "another pair of endings ties with the first, in this ranking or in the potential's alone, so its values could have come first"], "bonding": "shortest distance across 2.67 Å (F–Ag, the film's atom first); contacts within 1.17 times their covalent radii and 0.7 Å of both atoms' shortest: none", "structure": {"cell_A": [[6.587, 6.612, 0.0], [-6.587, 6.612, 0.0], [0.0, 0.0, 56.0]], "symbols": "Ag S S Ag S Si Si S Ag S S Ag Ag S S Ag S Si Si S Ag S S Ag Ag S S Ag S Si Si S Ag S S Ag Ag S S Ag S Si Si S Ag S S Ag Ag S S Ag S Si Si S Ag S S Ag Ag S S Ag S Si Si S Ag S S Ag Ag S S Ag S Si Si S Ag S S Ag Ag S S Ag S Si Si S Ag S S Ag F Sn F F F F Sn F F F F Sn F F F F Sn F F F F Sn F F F F Sn F F F F Sn F F F F Sn F F F F Sn F F F F Sn F F F F Sn F F F F Sn F F F F Sn F F F F Sn F F F F Sn F F F F Sn F F F F Sn F F F F Sn F F F F Sn F F F F Sn F F F F Sn F F F F Sn F F F F Sn F F F F Sn F F F F Sn F F F", "substrate_atoms": 96, "positions_from_the_learned_potential_A": [[1.05, 6.54, 6.67], [-0.57, 8.28, 6.75], [2.57, 4.67, 6.89], [0.33, 3.82, 7.68], [-3.5, 7.78, 8.45], [-1.34, 7.65, 8.59], [3.2, 5.61, 8.66], [5.35, 5.49, 8.9], [1.73, 2.57, 10.04], [-0.69, 8.62, 10.34], [2.25, 4.99, 10.43], [-2.39, 10.14, 11.53], [-5.78, 6.83, 11.56], [-3.85, 8.29, 12.66], [-0.91, 11.93, 12.71], [3.27, 5.88, 13.19], [-0.4, 8.79, 14.15], [1.76, 2.28, 14.41], [-0.29, 10.94, 14.45], [1.87, 4.44, 14.71], [-1.81, 7.34, 15.67], [-4.22, 7.91, 16.15], [-1.28, 11.55, 16.2], [0.66, 6.39, 17.29], [-2.73, 9.69, 17.33], [-0.8, 8.24, 18.42], [2.14, 4.6, 18.47], [-0.27, 10.65, 18.95], [-3.94, 7.74, 19.91], [-1.78, 7.64, 20.17], [2.76, 5.59, 20.21], [4.92, 5.48, 20.47], [1.24, 2.57, 21.43], [-1.17, 8.62, 21.91], [1.77, 4.98, 21.96], [-2.88, 10.14, 23.06], [-6.27, 6.83, 23.09], [-4.32, 8.28, 24.19], [-1.33, 11.85, 24.27], [2.9, 5.95, 24.61], [-0.82, 8.74, 25.8], [1.28, 2.35, 25.92], [-0.72, 10.89, 26.06], [1.41, 4.52, 26.08], [-2.52, 7.22, 27.18], [-4.77, 8.08, 27.74], [-1.52, 11.56, 27.86], [3.29, 3.36, 28.13], [-5.54, 6.54, 6.67], [-0.57, 1.67, 6.75], [-4.02, 4.67, 6.89], [0.33, 10.43, 7.68], [3.08, 7.78, 8.45], [5.25, 7.65, 8.59], [-3.39, 5.61, 8.66], [-1.24, 5.49, 8.9], [1.73, 9.19, 10.04], [-0.69, 2.0, 10.34], [-4.34, 4.99, 10.43], [-2.39, 3.53, 11.53], [0.81, 6.83, 11.56], [2.74, 8.29, 12.66], [-0.91, 5.32, 12.71], [-3.32, 5.88, 13.19], [-0.4, 2.18, 14.15], [1.76, 8.89, 14.41], [-0.29, 4.33, 14.45], [1.87, 11.05, 14.71], [4.78, 7.34, 15.67], [2.37, 7.91, 16.15], [-1.28, 4.94, 16.2], [-5.93, 6.39, 17.29], [-2.73, 3.08, 17.33], [-0.8, 1.63, 18.42], [-4.45, 4.6, 18.47], [-0.27, 4.04, 18.95], [2.65, 7.74, 19.91], [4.81, 7.64, 20.17], [-3.83, 5.59, 20.21], [-1.67, 5.48, 20.47], [1.24, 9.19, 21.43], [-1.17, 2.01, 21.91], [-4.81, 4.98, 21.96], [-2.88, 3.53, 23.06], [0.32, 6.83, 23.09], [2.22, 8.31, 24.13], [-1.41, 5.33, 24.17], [-3.79, 5.9, 24.75], [-0.86, 2.24, 25.62], [1.34, 8.87, 25.97], [-0.75, 4.4, 25.94], [1.44, 11.03, 26.23], [4.37, 7.15, 26.94], [2.07, 7.87, 27.64], [-1.55, 5.04, 27.75], [-3.08, 3.18, 28.06], [-1.51, 3.61, 49.33], [-1.52, 3.61, 47.46], [3.1, 9.56, 47.47], [-0.86, 1.63, 47.47], [2.44, 4.94, 45.57], [3.75, 7.58, 45.43], [3.75, 7.58, 43.54], [-0.86, 1.63, 43.54], [3.09, 9.56, 43.54], [3.75, 7.58, 41.65], [-1.52, 3.61, 41.65], [-1.52, 3.61, 39.75], [3.09, 9.56, 39.75], [-0.86, 1.63, 39.75], [2.44, 4.93, 37.86], [3.75, 7.58, 37.86], [3.75, 7.58, 35.97], [-0.86, 1.63, 35.97], [3.09, 9.56, 35.97], [3.75, 7.58, 34.06], [-1.49, 3.66, 34.06], [-1.52, 3.6, 32.18], [3.09, 9.57, 32.16], [-0.84, 1.64, 32.14], [2.45, 4.87, 30.19], [1.12, 8.9, 49.33], [1.12, 8.9, 47.46], [-0.86, 8.24, 47.47], [1.78, 6.92, 47.47], [-1.52, 3.62, 45.57], [-0.2, 6.26, 45.43], [-0.2, 6.26, 43.54], [1.78, 6.92, 43.54], [-0.86, 8.24, 43.54], [-0.2, 6.26, 41.65], [1.12, 8.9, 41.65], [1.12, 8.9, 39.75], [-0.86, 8.24, 39.75], [1.78, 6.92, 39.75], [-1.52, 3.61, 37.86], [-0.2, 6.26, 37.86], [-0.2, 6.26, 35.97], [1.78, 6.92, 35.97], [-0.86, 8.24, 35.97], [-0.2, 6.26, 34.06], [1.09, 8.87, 34.04], [1.12, 8.91, 32.16], [-0.85, 8.23, 32.04], [1.77, 6.91, 32.0], [-1.63, 3.46, 30.29], [-0.19, 12.87, 49.33], [-0.2, 12.87, 47.46], [4.41, 5.6, 47.47], [0.46, 10.88, 47.47], [-2.83, 7.58, 45.57], [-1.52, 10.22, 45.43], [-1.52, 10.22, 43.54], [0.46, 10.89, 43.54], [4.41, 5.6, 43.54], [-1.52, 10.22, 41.65], [-0.2, 12.87, 41.65], [-0.2, 12.87, 39.75], [4.41, 5.6, 39.75], [0.46, 10.89, 39.75], [-2.83, 7.58, 37.86], [-1.52, 10.22, 37.86], [-1.52, 10.22, 35.97], [0.46, 10.89, 35.97], [4.41, 5.6, 35.97], [-1.53, 10.22, 34.07], [-0.19, 12.86, 34.03], [-0.2, 12.87, 32.15], [4.4, 5.6, 32.03], [0.45, 10.9, 32.09], [-2.79, 7.6, 30.22], [2.44, 4.94, 49.33], [2.44, 4.93, 47.46], [0.46, 4.27, 47.47], [-3.49, 9.56, 47.47], [-0.2, 12.87, 45.57], [1.12, 2.29, 45.43], [1.12, 2.29, 43.54], [-3.49, 9.56, 43.54], [0.46, 4.27, 43.54], [1.12, 2.29, 41.65], [2.44, 4.93, 41.65], [2.44, 4.93, 39.75], [0.46, 4.27, 39.75], [-3.49, 9.56, 39.75], [-0.2, 12.87, 37.86], [1.12, 2.29, 37.86], [1.12, 2.29, 35.97], [-3.49, 9.56, 35.97], [0.46, 4.27, 35.97], [1.12, 2.29, 34.06], [2.42, 4.94, 33.97], [2.43, 4.94, 32.1], [0.45, 4.27, 32.0], [-3.49, 9.56, 32.03], [-0.2, 12.95, 30.27], [-2.83, 7.58, 49.33], [-2.83, 7.58, 47.46], [-4.81, 6.92, 47.47], [-2.17, 5.59, 47.47], [1.12, 8.91, 45.57], [-4.15, 4.94, 45.43], [-4.15, 4.93, 43.54], [-2.18, 5.6, 43.54], [-4.81, 6.92, 43.54], [-4.15, 4.93, 41.65], [-2.83, 7.58, 41.65], [-2.83, 7.58, 39.75], [-4.81, 6.92, 39.75], [-2.18, 5.6, 39.75], [1.12, 8.9, 37.86], [-4.15, 4.93, 37.86], [-4.15, 4.93, 35.97], [-2.18, 5.6, 35.97], [-4.81, 6.92, 35.97], [-4.15, 4.93, 34.06], [-2.82, 7.57, 33.99], [-2.82, 7.57, 32.12], [-4.79, 6.91, 32.05], [-2.16, 5.58, 32.02], [1.17, 8.99, 30.28]], "relaxed_positions_A": [[1.05, 6.54, 6.67], [-0.57, 8.28, 6.75], [2.57, 4.67, 6.89], [0.33, 3.82, 7.68], [-3.5, 7.78, 8.45], [-1.34, 7.65, 8.59], [3.2, 5.61, 8.66], [5.35, 5.49, 8.9], [1.73, 2.57, 10.04], [-0.69, 8.62, 10.34], [2.25, 4.99, 10.43], [-2.39, 10.14, 11.53], [-5.78, 6.83, 11.56], [-3.85, 8.29, 12.66], [-0.91, 11.93, 12.71], [3.27, 5.88, 13.19], [-0.4, 8.79, 14.15], [1.76, 2.28, 14.41], [-0.29, 10.94, 14.45], [1.87, 4.44, 14.71], [-1.81, 7.34, 15.67], [-4.22, 7.91, 16.15], [-1.28, 11.55, 16.2], [0.66, 6.39, 17.29], [-2.73, 9.69, 17.33], [-0.8, 8.24, 18.42], [2.14, 4.6, 18.47], [-0.27, 10.65, 18.95], [-3.94, 7.74, 19.91], [-1.78, 7.64, 20.17], [2.76, 5.59, 20.21], [4.92, 5.48, 20.47], [1.24, 2.57, 21.43], [-1.17, 8.62, 21.91], [1.77, 4.98, 21.96], [-2.88, 10.14, 23.06], [-6.27, 6.83, 23.09], [-4.32, 8.28, 24.2], [-1.34, 11.87, 24.28], [2.87, 5.93, 24.62], [-0.83, 8.76, 25.79], [1.28, 2.34, 25.93], [-0.75, 10.91, 26.07], [1.39, 4.51, 26.1], [-2.51, 7.25, 27.13], [-4.79, 8.04, 27.75], [-1.57, 11.57, 27.87], [3.29, 3.32, 28.12], [-5.54, 6.54, 6.67], [-0.57, 1.67, 6.75], [-4.02, 4.67, 6.89], [0.33, 10.43, 7.68], [3.08, 7.78, 8.45], [5.25, 7.65, 8.59], [-3.39, 5.61, 8.66], [-1.24, 5.49, 8.9], [1.73, 9.19, 10.04], [-0.69, 2.0, 10.34], [-4.34, 4.99, 10.43], [-2.39, 3.53, 11.53], [0.81, 6.83, 11.56], [2.74, 8.29, 12.66], [-0.91, 5.32, 12.71], [-3.32, 5.88, 13.19], [-0.4, 2.18, 14.15], [1.76, 8.89, 14.41], [-0.29, 4.33, 14.45], [1.87, 11.05, 14.71], [4.78, 7.34, 15.67], [2.37, 7.91, 16.15], [-1.28, 4.94, 16.2], [-5.93, 6.39, 17.29], [-2.73, 3.08, 17.33], [-0.8, 1.63, 18.42], [-4.45, 4.6, 18.47], [-0.27, 4.04, 18.95], [2.65, 7.74, 19.91], [4.81, 7.64, 20.17], [-3.83, 5.59, 20.21], [-1.67, 5.48, 20.47], [1.24, 9.19, 21.43], [-1.17, 2.01, 21.91], [-4.81, 4.98, 21.96], [-2.88, 3.53, 23.06], [0.32, 6.83, 23.09], [2.23, 8.31, 24.15], [-1.42, 5.34, 24.19], [-3.82, 5.88, 24.74], [-0.87, 2.24, 25.63], [1.33, 8.88, 25.98], [-0.78, 4.4, 25.96], [1.42, 11.04, 26.25], [4.34, 7.18, 26.97], [2.03, 7.87, 27.67], [-1.58, 5.04, 27.77], [-3.1, 3.18, 28.08], [-1.51, 3.61, 49.3], [-1.51, 3.6, 47.43], [3.1, 9.56, 47.44], [-0.85, 1.62, 47.44], [2.44, 4.93, 45.54], [3.76, 7.57, 45.4], [3.76, 7.57, 43.52], [-0.86, 1.62, 43.52], [3.1, 9.56, 43.52], [3.76, 7.57, 41.62], [-1.51, 3.61, 41.62], [-1.51, 3.61, 39.73], [3.1, 9.56, 39.73], [-0.86, 1.62, 39.73], [2.44, 4.93, 37.84], [3.76, 7.57, 37.83], [3.76, 7.57, 35.94], [-0.86, 1.62, 35.94], [3.1, 9.56, 35.94], [3.75, 7.57, 34.05], [-1.48, 3.65, 34.04], [-1.51, 3.6, 32.16], [3.09, 9.56, 32.16], [-0.84, 1.63, 32.15], [2.48, 4.86, 30.21], [1.13, 8.9, 49.3], [1.12, 8.89, 47.43], [-0.85, 8.23, 47.44], [1.78, 6.91, 47.44], [-1.51, 3.61, 45.54], [-0.2, 6.25, 45.4], [-0.2, 6.25, 43.52], [1.78, 6.91, 43.52], [-0.86, 8.23, 43.52], [-0.2, 6.25, 41.62], [1.12, 8.9, 41.62], [1.12, 8.9, 39.73], [-0.86, 8.23, 39.73], [1.78, 6.91, 39.73], [-1.51, 3.61, 37.84], [-0.2, 6.25, 37.83], [-0.2, 6.25, 35.94], [1.78, 6.91, 35.94], [-0.86, 8.23, 35.94], [-0.2, 6.24, 34.05], [1.1, 8.87, 34.02], [1.12, 8.91, 32.14], [-0.85, 8.24, 32.07], [1.79, 6.91, 32.04], [-1.62, 3.45, 30.28], [-0.19, 12.86, 49.3], [-0.19, 12.86, 47.43], [4.42, 5.59, 47.44], [0.46, 10.88, 47.44], [-2.83, 7.58, 45.54], [-1.51, 10.22, 45.4], [-1.51, 10.22, 43.52], [0.46, 10.88, 43.52], [4.41, 5.59, 43.52], [-1.51, 10.22, 41.62], [-0.2, 12.86, 41.62], [-0.2, 12.86, 39.73], [4.41, 5.59, 39.73], [0.46, 10.88, 39.73], [-2.83, 7.57, 37.84], [-1.51, 10.22, 37.83], [-1.51, 10.22, 35.94], [0.46, 10.88, 35.94], [4.41, 5.59, 35.94], [-1.52, 10.21, 34.05], [-0.19, 12.86, 34.02], [-0.19, 12.87, 32.14], [4.41, 5.6, 32.06], [0.46, 10.9, 32.11], [-2.8, 7.59, 30.22], [2.45, 4.93, 49.3], [2.44, 4.93, 47.43], [0.46, 4.27, 47.44], [-3.49, 9.56, 47.44], [-0.2, 12.87, 45.54], [1.12, 2.29, 45.4], [1.12, 2.28, 43.52], [-3.49, 9.56, 43.52], [0.46, 4.27, 43.52], [1.12, 2.28, 41.62], [2.44, 4.93, 41.62], [2.44, 4.93, 39.73], [0.46, 4.27, 39.73], [-3.49, 9.56, 39.73], [-0.2, 12.86, 37.84], [1.12, 2.28, 37.83], [1.12, 2.28, 35.94], [-3.49, 9.56, 35.94], [0.46, 4.27, 35.94], [1.13, 2.29, 34.05], [2.43, 4.93, 33.98], [2.44, 4.93, 32.1], [0.46, 4.27, 32.03], [-3.48, 9.55, 32.06], [-0.17, 12.94, 30.27], [-2.82, 7.57, 49.3], [-2.83, 7.57, 47.43], [-4.81, 6.91, 47.44], [-2.17, 5.59, 47.44], [1.12, 8.9, 45.54], [-4.15, 4.93, 45.4], [-4.15, 4.93, 43.52], [-2.17, 5.59, 43.52], [-4.81, 6.91, 43.52], [-4.15, 4.93, 41.62], [-2.83, 7.57, 41.62], [-2.83, 7.57, 39.73], [-4.81, 6.91, 39.73], [-2.17, 5.59, 39.73], [1.12, 8.9, 37.84], [-4.15, 4.93, 37.83], [-4.15, 4.93, 35.94], [-2.17, 5.59, 35.94], [-4.81, 6.91, 35.94], [-4.14, 4.93, 34.05], [-2.81, 7.57, 33.99], [-2.82, 7.57, 32.11], [-4.78, 6.91, 32.09], [-2.16, 5.58, 32.05], [1.17, 9.01, 30.27]], "largest_force_eV_per_A": 0.071}, "notes_on_the_results": {"warnings": ["Ag₂SiS₃'s bare levels, and so the dipole, are those of its partly filled plane, and may be far from a real surface's. So may the line-up, where the crystals hardly bond.", "In the slab of SnF₄, the elements' potentials have shifted from the bulk's by amounts that differ by 0.26 eV, and their mean places its edges.", "In r²SCAN's narrower gaps the two crystals' bands overlap, so charge that passes between them may make the offsets too small."]}, "run_times": ["structure search with the learned potential PET-MAD and D3 (221 atoms): 1,199 s on 16 vCPUs (AMD EPYC).", "r²SCAN+rVV10 potentials and edges of a bulk crystal in our DFT code, 2 runs (5 to 24 atoms): 5 to 13 s each on 16 vCPUs (AMD EPYC).", "HSE06 band edges of a bulk crystal in our DFT code (24 atoms): 30 s on 60 vCPUs (AMD EPYC).", "HSE06 band edges of a bulk crystal in our DFT code (5 atoms): 6 s on 16 vCPUs (AMD EPYC).", "r²SCAN+rVV10 relaxation of a slab in our DFT code, 5 runs (96 to 221 atoms): 61 to 1,091 s each on 16 vCPUs (AMD EPYC, Intel Xeon).", "r²SCAN+rVV10 single point of a slab in our DFT code, 5 runs (96 to 221 atoms): 19 to 228 s each on 16 vCPUs (AMD EPYC, Intel Xeon)."]}